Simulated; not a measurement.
{"material": "Cmcm Pd₃S(111) on Pm-3m SrZrO₃(100)", "family": "metals on semiconductors and insulators", "design": {"substrate": "SrZrO3 Pm-3m", "film": "Pd3S", "fit": 1}, "method": "One abrupt interface between two stoichiometric slabs in vacuum, at 0 K, with the film strained to the substrate. Indices are on the axes of each space group's standard setting. Each crystal was relaxed beforehand in r²SCAN+rVV10 in VASP. The learned potential PET-MAD ranked its faces and endings, and with D3 chose the arrangement, and but for magnetic metals and some other magnets set the film's thinning and inner displacements and each slab's far face, which DFT holds as they are. r²SCAN+rVV10 in our DFT code (PAW, 480 eV, dipole correction) relaxed up to 6 Å on each side of the interface, and the same atoms of each slab alone, for up to three pairs of endings. The values are those of the pair with the highest work of separation less the cost of its two cuts, which is the potential's less what the bare slabs gain in DFT. Band edges are those of the unstrained bulk crystals in HSE06, plus any spin–orbit shift from r²SCAN in VASP, lined up by the atoms' potentials in each slab's middle, and followed to the interface along any field there.", "check_against_measurements": {"summary": "The barriers were compared with published measurements on 249 pairs, whatever face was measured and with a pair's two barriers related by its measured gap, and were 0.45 eV off for electrons and 0.53 for holes (root mean square), with the largest misses on wide gaps. Their differences between two substrates under one metal beat predicting none, though for electrons only narrowly without the gaps of over 5 eV, but those between two metals on one substrate didn't: they were 0.44 eV off against 0.38, though 70% of those measured at 0.2 eV or more had the right sign. The works were compared with those of 62 pairs, mostly from liquid drops on ceramics or glass and then raised by 28% (the median by which the solid metals' calculated surface energies exceed their liquids' measured surface tensions), and were 0.76 J/m² too high on average, most of all on nitrides, SiC and diamond, and their differences were worse than predicting none (1.04 against 0.54 J/m²). The dipole is unchecked. Where two metals' barriers were calculated to differ by 0.65 eV or more, the measured difference was typically a third of that, so a ranking of metals is the calculation's, and may not hold in real contacts. The 25 electron barriers that were calculated at 0.6 eV or less, with 1.5 eV or more for holes, were 0.5 eV too low on average. About a fifth of the library was added after this comparison: most of its magnets, ordered alloys and semimetals, every crystal of over 24 atoms, and those with Pr, Nd or a noble gas. Eleven electron barriers with those metals, seven of them Cr's, were then 0.77 eV off, or 0.43 without Cr on BN, which was 2.2 eV too low. Three more were stopped unfinished.", "properties": {"electron barrier": {"bar": "missed, with an error in a change of substrate of 0.63 eV, against a bar of 0.40 and 1.31 for predicting no change", "least_change_taken_as_resolved": "0.65 eV"}, "hole barrier": {"bar": "missed, with an error in a change of substrate of 0.80 eV, against a bar of 0.40 and 1.71 for predicting no change", "least_change_taken_as_resolved": "0.8 eV"}}, "failed": {"a barrier's change between two metals on one substrate": "an error of 0.44 eV, against a bar of 0.40 and 0.38 for predicting no change", "work of separation": "an error in a change of 1.04 J/m², against a bar of 0.45 and 0.54 for predicting no change"}}, "known_limit": "Against measurements of liquid metals on crystals with a gap, this method's works of separation did worse than predicting no change. They are those of ideal, clean faces, and can be many times the measured ones, above all on diamond, SiC and nitrides.", "warnings": ["Nothing tests whether the two crystals would react, or whether this interface could be grown. Other faces, endings or oxygen contents can give very different values."], "substrate": {"formula": "SrZrO3", "space_group": "Pm-3m", "lattice_lengths_A": [4.14, 4.14, 4.14], "face": "(100)", "cells_in_the_ending": 1, "outer_planes_before_relaxing": "ZrO₂, SrO at 2.1 Å", "hse06_gap_eV": 4.85, "r2scan_rvv10_gap_without_spin_orbit_coupling_eV": 3.9, "spin_orbit_coupling_included": true, "bare_ionisation_energy_eV": 6.04, "bare_electron_affinity_eV": 1.2}, "film": {"formula": "Pd3S", "space_group": "Cmcm", "lattice_lengths_A": [7.367, 5.358, 6.299], "face": "(111)", "cells_in_the_ending": 1, "outer_planes_before_relaxing": "Pd, Pd at 0.4 Å, Pd at 0.7 Å, Pd at 1.4 Å", "note": "The lattice lengths are the unstrained crystal's, and the bare levels the strained film's.", "bare_work_function_eV": 4.76}, "fit": "2 cells of Pd₃S(111) on 4 of SrZrO₃(100), with [01-1] along [010], in 68.6 Å² and 164 atoms; the film is strained by +3.3% and −4.8% in the plane and +1.0% along its normal", "values": {"electron_barrier_eV": 2.58, "hole_barrier_eV": 2.27, "work_of_separation_J_per_m2": 1.47, "shortest_distance_across_A": 2.12, "interface_dipole_eV": 0.98}, "standard_errors": {"work_of_separation_J_per_m2": 0.05, "electron_barrier_eV": 0.33, "hole_barrier_eV": 0.33, "interface_dipole_eV": 0.74, "shortest_distance_across_A": 0.01}, "definitions": {"electron_barrier_eV": "The substrate's conduction edge less the Fermi level.", "hole_barrier_eV": "The Fermi level less the substrate's valence edge.", "work_of_separation_J_per_m2": "The energy to part the interface into two relaxed slabs, with the film still strained.", "shortest_distance_across_A": "The shortest distance between an atom of the substrate and one of the film.", "interface_dipole_eV": "How far joining raises the film's levels against the substrate's, from where a common vacuum level puts them.", "standard_errors": "Rough allowances for tied endings, a field in a slab, charge in r²SCAN's bands or a semimetal's gap on the k-mesh. They aren't statistical, and leave out the method's own error."}, "search": ["the learned potential PET-MAD, with D3's dispersion, relaxed 32 placings of 4 pairs of endings, and has a work of separation of 1.55 J/m² for this one", "SrZrO₃ ends, before relaxing and in one cell of its face, in ZrO₂, SrO at 2.1 Å", "Pd₃S ends, before relaxing and in one cell of its face, in Pd, Pd at 0.4 Å, Pd at 0.7 Å, Pd at 1.4 Å"], "other_endings": ["in the same DFT with SrZrO₃ ending in SrO, ZrO₂ at 2.1 Å, which ranks 0.06 J/m² behind: electron barrier 1.92 eV, hole barrier 2.93 eV, dipole +2.46 eV and work of separation 1.38 J/m² (its joined cell's furthest atom, of Pd, moved 1.58 Å; less sure, for a rearranged joined cell and a rearranged bare slab)", "in the same DFT with SrZrO₃ ending in SrO, ZrO₂ at 2.1 Å and Pd₃S ending in Pd, PdS at 0.6 Å, S at 1.0 Å, Pd at 1.5 Å, which ranks 0.51 J/m² behind: electron barrier 2.87 eV, hole barrier 1.98 eV, dipole +1.88 eV and work of separation 0.93 J/m² (its joined cell's furthest atom, of O, moved 0.65 Å)", "another pair of endings ties with the first, in this ranking or in the potential's alone, so its values could have come first"], "bonding": "shortest distance across 2.12 Å (Pd–O, the film's atom first); contacts within 1.17 times their covalent radii and 0.7 Å of both atoms' shortest: Pd–O 5.8 per nm² at 2.12–2.22 Å, Pd–Zr 7.3 per nm² at 2.80–3.38 Å", "structure": {"cell_A": [[-8.28, 0.0, 0.0], [-4.14, -8.28, 0.0], [0.0, 0.0, 48.0]], "symbols": "Sr O Zr O O Sr O Zr O O Sr O Zr O O Sr O Zr O O Sr O Zr O O Sr O Zr O O Sr O Zr O O Sr O Zr O O Sr O Zr O O Sr O Zr O O Sr O Zr O O Sr O Zr O O Sr O Zr O O Sr O Zr O O Sr O Zr O O Sr O Zr O O Sr O Zr O O Sr O Zr O O Sr O Zr O O Sr O Zr O O Pd S Pd S Pd Pd Pd Pd Pd S Pd S Pd Pd Pd Pd Pd S Pd S Pd Pd Pd Pd Pd S Pd S Pd Pd Pd Pd Pd S Pd S Pd Pd Pd Pd Pd S Pd S Pd Pd Pd Pd Pd S Pd S Pd Pd Pd Pd Pd S Pd S Pd Pd Pd Pd", "substrate_atoms": 100, "positions_from_the_learned_potential_A": [[-8.27, -4.13, 7.61], [-6.23, -2.09, 7.3], [-6.21, -2.07, 9.33], [-8.28, -2.08, 9.38], [-6.21, -4.14, 9.38], [-8.28, -4.14, 11.52], [-6.21, -2.07, 11.46], [-6.21, -2.07, 13.51], [-8.28, -2.07, 13.51], [-6.21, -4.14, 13.51], [-8.28, -4.14, 15.58], [-6.21, -2.07, 15.58], [-6.21, -2.07, 17.65], [-8.28, -2.07, 17.65], [-6.21, -4.14, 17.65], [-8.28, -4.14, 19.72], [-6.21, -2.07, 19.72], [-6.22, -2.06, 21.79], [-8.28, -2.2, 21.54], [-5.92, -4.14, 21.77], [-8.27, -4.16, 23.92], [-6.62, -2.02, 23.86], [-6.18, -2.13, 25.83], [-8.3, -2.24, 26.17], [-6.17, -4.16, 25.61], [-4.13, -4.13, 7.61], [-2.09, -2.09, 7.3], [-2.07, -2.07, 9.33], [-4.14, -2.08, 9.38], [-2.07, -4.14, 9.38], [-4.14, -4.14, 11.52], [-2.07, -2.07, 11.46], [-2.07, -2.07, 13.51], [-4.14, -2.07, 13.51], [-2.07, -4.14, 13.51], [-4.14, -4.14, 15.58], [-2.07, -2.07, 15.58], [-2.07, -2.07, 17.65], [-4.14, -2.07, 17.65], [-2.07, -4.14, 17.65], [-4.14, -4.14, 19.72], [-2.07, -2.07, 19.72], [-2.08, -2.08, 21.8], [-4.15, -1.98, 22.08], [-2.38, -4.15, 21.79], [-4.19, -4.15, 23.79], [-1.64, -2.02, 23.82], [-2.17, -2.1, 25.77], [-4.17, -2.05, 25.38], [-2.12, -4.14, 25.42], [-8.27, -8.27, 7.61], [-6.23, -6.23, 7.3], [-6.21, -6.21, 9.33], [-8.28, -6.22, 9.38], [-2.07, -0.0, 9.38], [-4.14, -0.0, 11.52], [-6.21, -6.21, 11.46], [-6.21, -6.21, 13.51], [-8.28, -6.21, 13.51], [-2.07, 0.0, 13.51], [-4.14, 0.0, 15.58], [-6.21, -6.21, 15.58], [-6.21, -6.21, 17.65], [-8.28, -6.21, 17.65], [-2.07, 0.0, 17.65], [-4.14, 0.0, 19.72], [-6.21, -6.21, 19.72], [-6.23, -6.2, 21.79], [-8.28, -5.89, 21.59], [-6.36, -8.27, 21.71], [-8.25, -8.23, 23.89], [-6.54, -6.22, 23.84], [-6.16, -6.23, 25.84], [-8.26, -6.29, 26.0], [-2.02, -0.02, 25.62], [-12.41, -8.27, 7.61], [-10.37, -6.23, 7.3], [-10.35, -6.21, 9.33], [-4.14, -6.22, 9.38], [-6.21, -0.0, 9.38], [-8.28, -0.0, 11.52], [-10.35, -6.21, 11.46], [-10.35, -6.21, 13.51], [-4.14, -6.21, 13.51], [-6.21, 0.0, 13.51], [0.0, 0.0, 15.58], [-10.35, -6.21, 15.58], [-10.35, -6.21, 17.65], [-4.14, -6.21, 17.65], [-6.21, 0.0, 17.65], [0.0, 0.0, 19.72], [-10.35, -6.21, 19.72], [-10.34, -6.21, 21.78], [-4.14, -6.45, 21.95], [-10.22, -8.28, 21.65], [-0.02, -0.01, 23.92], [-9.97, -6.34, 23.81], [-10.39, -6.15, 25.77], [-4.14, -6.2, 25.36], [-10.46, -8.27, 25.77], [-8.98, -3.46, 40.7], [-7.29, -1.79, 40.67], [-4.99, -1.68, 40.39], [-4.75, -6.02, 40.29], [-5.71, -8.12, 39.68], [-6.77, -3.5, 39.0], [-7.42, -0.87, 38.52], [-1.75, -2.28, 38.21], [-5.03, -1.85, 37.53], [-5.78, -4.16, 37.05], [-5.58, -8.2, 36.79], [-11.57, -8.04, 36.54], [-8.13, -2.06, 36.05], [-5.29, -5.83, 35.37], [-5.77, -3.11, 35.02], [-6.24, -0.39, 34.67], [-5.53, -8.28, 33.95], [-2.1, -2.28, 33.43], [-8.09, -2.14, 33.21], [-5.81, -2.0, 33.0], [-6.48, -4.31, 32.53], [-12.02, -8.08, 31.79], [-2.06, -1.27, 31.37], [-4.56, -2.72, 31.18], [-7.94, -2.31, 30.4], [-6.56, -0.41, 30.01], [-6.53, -4.66, 29.75], [-4.34, -4.14, 29.22], [-4.86, -6.56, 28.7], [-5.76, -2.35, 28.56], [-8.49, -3.53, 27.89], [-0.67, -0.92, 27.88], [-11.05, -7.6, 40.7], [-9.36, -5.93, 40.67], [-7.06, -5.82, 40.39], [-2.68, -1.88, 40.29], [-3.64, -3.98, 39.68], [-8.84, -7.64, 39.0], [-9.49, -5.01, 38.52], [-3.82, -6.42, 38.21], [-7.1, -5.99, 37.53], [-3.71, -0.02, 37.05], [-3.51, -4.06, 36.79], [-9.5, -3.9, 36.54], [-10.2, -6.2, 36.05], [-3.22, -1.69, 35.37], [-7.84, -7.25, 35.02], [-8.31, -4.53, 34.67], [-3.46, -4.14, 33.95], [-4.17, -6.42, 33.43], [-10.16, -6.28, 33.21], [-7.88, -6.13, 33.0], [-4.4, -0.19, 32.55], [-9.91, -3.95, 31.71], [-4.17, -5.39, 31.33], [-6.61, -6.89, 31.22], [-9.95, -6.54, 30.55], [-8.78, -4.62, 29.8], [-4.27, -0.33, 29.67], [-2.04, -0.06, 29.38], [-2.77, -2.45, 28.75], [-8.33, -6.28, 28.14], [-10.66, -8.1, 27.89], [-10.8, -5.2, 28.39]], "relaxed_positions_A": [[-8.27, -4.13, 7.61], [-6.23, -2.09, 7.3], [-6.21, -2.07, 9.33], [-8.28, -2.08, 9.38], [-6.21, -4.14, 9.38], [-8.28, -4.14, 11.52], [-6.21, -2.07, 11.46], [-6.21, -2.07, 13.51], [-8.28, -2.07, 13.51], [-6.21, -4.14, 13.51], [-8.28, -4.14, 15.58], [-6.21, -2.07, 15.58], [-6.21, -2.07, 17.65], [-8.28, -2.07, 17.65], [-6.21, -4.14, 17.65], [-8.28, -4.14, 19.72], [-6.21, -2.07, 19.72], [-6.22, -2.06, 21.79], [-8.29, -2.2, 21.57], [-5.95, -4.13, 21.8], [-8.27, -4.16, 23.86], [-6.64, -1.99, 23.87], [-6.19, -2.14, 25.83], [-8.31, -2.27, 26.24], [-6.19, -4.16, 25.59], [-4.13, -4.13, 7.61], [-2.09, -2.09, 7.3], [-2.07, -2.07, 9.33], [-4.14, -2.08, 9.38], [-2.07, -4.14, 9.38], [-4.14, -4.14, 11.52], [-2.07, -2.07, 11.46], [-2.07, -2.07, 13.51], [-4.14, -2.07, 13.51], [-2.07, -4.14, 13.51], [-4.14, -4.14, 15.58], [-2.07, -2.07, 15.58], [-2.07, -2.07, 17.65], [-4.14, -2.07, 17.65], [-2.07, -4.14, 17.65], [-4.14, -4.14, 19.72], [-2.07, -2.07, 19.72], [-2.08, -2.08, 21.79], [-4.15, -1.99, 22.09], [-2.35, -4.14, 21.81], [-4.2, -4.16, 23.78], [-1.63, -2.0, 23.83], [-2.16, -2.1, 25.76], [-4.17, -2.05, 25.39], [-2.11, -4.14, 25.4], [-8.27, -8.27, 7.61], [-6.23, -6.23, 7.3], [-6.21, -6.21, 9.33], [-8.28, -6.22, 9.38], [-2.07, -0.0, 9.38], [-4.14, -0.0, 11.52], [-6.21, -6.21, 11.46], [-6.21, -6.21, 13.51], [-8.28, -6.21, 13.51], [-2.07, 0.0, 13.51], [-4.14, 0.0, 15.58], [-6.21, -6.21, 15.58], [-6.21, -6.21, 17.65], [-8.28, -6.21, 17.65], [-2.07, 0.0, 17.65], [-4.14, 0.0, 19.72], [-6.21, -6.21, 19.72], [-6.23, -6.21, 21.78], [-8.28, -5.9, 21.6], [-6.35, -8.28, 21.72], [-8.25, -8.25, 23.87], [-6.55, -6.25, 23.84], [-6.17, -6.23, 25.82], [-8.26, -6.29, 26.03], [-2.01, -0.03, 25.65], [-12.41, -8.27, 7.61], [-10.37, -6.23, 7.3], [-10.35, -6.21, 9.33], [-4.14, -6.22, 9.38], [-6.21, -0.0, 9.38], [-8.28, -0.0, 11.52], [-10.35, -6.21, 11.46], [-10.35, -6.21, 13.51], [-4.14, -6.21, 13.51], [-6.21, 0.0, 13.51], [0.0, 0.0, 15.58], [-10.35, -6.21, 15.58], [-10.35, -6.21, 17.65], [-4.14, -6.21, 17.65], [-6.21, 0.0, 17.65], [0.0, 0.0, 19.72], [-10.35, -6.21, 19.72], [-10.34, -6.21, 21.77], [-4.15, -6.41, 21.97], [-10.25, -8.28, 21.66], [-0.02, -0.0, 23.89], [-9.96, -6.37, 23.8], [-10.38, -6.16, 25.75], [-4.14, -6.2, 25.37], [-10.48, -8.28, 25.8], [-8.89, -3.45, 40.76], [-7.2, -1.77, 40.73], [-4.9, -1.67, 40.46], [-4.66, -6.01, 40.36], [-5.62, -8.11, 39.75], [-6.68, -3.49, 39.06], [-7.33, -0.86, 38.59], [-1.66, -2.27, 38.28], [-4.94, -1.84, 37.6], [-5.69, -4.15, 37.12], [-5.49, -8.19, 36.86], [-11.48, -8.03, 36.61], [-8.04, -2.05, 36.12], [-5.21, -5.82, 35.43], [-5.68, -3.1, 35.08], [-6.15, -0.38, 34.74], [-5.44, -8.26, 34.01], [-2.01, -2.27, 33.49], [-8.0, -2.13, 33.28], [-5.72, -1.98, 33.07], [-6.41, -4.28, 32.58], [-12.02, -8.05, 31.83], [-2.01, -1.24, 31.45], [-4.51, -2.65, 31.19], [-7.9, -2.29, 30.47], [-6.55, -0.4, 30.04], [-6.52, -4.63, 29.78], [-4.32, -4.15, 29.29], [-4.8, -6.59, 28.89], [-5.73, -2.32, 28.59], [-8.54, -3.52, 27.99], [-0.67, -0.92, 27.88], [-10.96, -7.59, 40.76], [-9.27, -5.91, 40.73], [-6.97, -5.81, 40.46], [-2.59, -1.87, 40.36], [-3.55, -3.97, 39.75], [-8.75, -7.63, 39.06], [-9.4, -5.0, 38.59], [-3.73, -6.41, 38.28], [-7.01, -5.98, 37.6], [-3.62, -0.01, 37.12], [-3.42, -4.05, 36.86], [-9.41, -3.89, 36.61], [-10.11, -6.19, 36.12], [-3.14, -1.68, 35.43], [-7.75, -7.24, 35.08], [-8.22, -4.52, 34.74], [-3.37, -4.12, 34.01], [-4.08, -6.41, 33.49], [-10.07, -6.27, 33.28], [-7.79, -6.12, 33.07], [-4.32, -0.16, 32.6], [-9.92, -3.93, 31.76], [-4.14, -5.33, 31.43], [-6.54, -6.85, 31.25], [-10.03, -6.49, 30.57], [-8.75, -4.63, 29.9], [-4.26, -0.26, 29.75], [-2.02, -0.1, 29.44], [-2.77, -2.43, 28.85], [-8.33, -6.25, 28.18], [-10.68, -8.09, 27.9], [-10.8, -5.17, 28.36]], "largest_force_eV_per_A": 0.041}, "notes_on_the_results": {"warnings": ["Alone, the slab of Pd₃S has rearranged, moving an atom of Pd by 1.2 Å, much as in the joined cell. Its bare levels are that slab's, and the work is measured against it."]}, "run_times": ["structure search with the learned potential PET-MAD and D3 (164 atoms): 373 s on 16 vCPUs (Intel Xeon).", "r²SCAN+rVV10 potentials and edges of a bulk crystal in our DFT code (5 atoms): 4 s on 16 vCPUs (AMD EPYC).", "HSE06 band edges of a bulk crystal in our DFT code (5 atoms): 7 s on 16 vCPUs (AMD EPYC).", "r²SCAN+rVV10 relaxation of a slab in our DFT code, 7 runs (64 to 164 atoms): 60 to 628 s each on 16 vCPUs (AMD EPYC, Intel Xeon).", "r²SCAN+rVV10 single point of a slab in our DFT code, 7 runs (64 to 164 atoms): 55 to 387 s each on 16 vCPUs (AMD EPYC, Intel Xeon)."]}